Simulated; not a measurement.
{"material": "Fm-3m Xe(111) on C2/c Ta₂O₅(100)", "family": "junctions of semiconductors and insulators", "design": {"substrate": "Ta2O5", "film": "Xe", "fit": 1}, "method": "One abrupt interface between two stoichiometric slabs in vacuum, at 0 K, with the film strained to the substrate. Indices are on the axes of each space group's standard setting. Each crystal was relaxed beforehand in r²SCAN+rVV10 in VASP. The learned potential PET-MAD ranked its faces and endings, and with D3 chose the arrangement, and but for magnetic metals and some other magnets set the film's thinning and inner displacements and each slab's far face, which DFT holds as they are. r²SCAN+rVV10 in our DFT code (PAW, 480 eV, dipole correction) relaxed up to 6 Å on each side of the interface, and the same atoms of each slab alone, for up to three pairs of endings. The values are those of the pair with the highest work of separation less the cost of its two cuts, which is the potential's less what the bare slabs gain in DFT. Band edges are those of the unstrained bulk crystals in HSE06, plus any spin–orbit shift from r²SCAN in VASP, lined up by the atoms' potentials in each slab's middle, and followed to the interface along any field there.", "check_against_measurements": {"summary": "The valence offsets were compared with published measurements on 103 pairs, whatever face was measured, and the conduction offsets on 40, many of them derived from measured gaps. They were 0.91 and 0.93 eV off (root mean square). Half of the valence offsets were within 0.38 eV, but 19 missed by over 1 eV, and the worst by 3.9 eV. Sorted afterwards, those with a face that is said to be made neutral by a partly filled plane, or with a warning of a field, did no better than predicting no change, and those with a gap of over 6 eV were about 1.2 eV off. The work and the dipole are unchecked. About a fifth of the library was added after this comparison: most of its magnets, ordered alloys and semimetals, every crystal of over 24 atoms, and those with Pr, Nd or a noble gas.", "properties": {"valence offset": {"bar": "missed, with a mean error in a change of 0.92 eV, against a bar of 0.35 and 1.76 for predicting no change", "least_change_taken_as_resolved": "0.95 eV"}, "conduction offset": {"bar": "missed, with a mean error in a change of 0.70 eV, against a bar of 0.35 and 1.42 for predicting no change", "least_change_taken_as_resolved": "0.95 eV"}}}, "known_limit": "Our DFT code often warns that a k-mesh, which is shifted off Γ, lacks the crystal's symmetry. For 107 bulk crystals with that warning, the HSE06 gaps were within 0.1 eV of VASP's. Its effect on the slabs is untested.", "warnings": ["This is the B form of Ta₂O₅, which is made under pressure, and not the form of usual films.", "Nothing tests how far the two crystals would react in time, or whether this interface could be grown. Other faces, endings or oxygen contents can give very different values."], "substrate": {"formula": "Ta2O5", "space_group": "C2/c", "lattice_lengths_A": [12.798, 4.838, 5.511], "face": "(100)", "cells_in_the_ending": 1, "outer_planes_before_relaxing": "O₂, Ta₂ at 0.8 Å, O₂ at 1.2 Å, O₂ at 2.5 Å", "on_the_relaxed_bare_face": "each element's outermost atom lies at a depth of 0.0 Å for O and 0.8 Å for Ta", "hse06_gap_eV": 4.69, "r2scan_rvv10_gap_without_spin_orbit_coupling_eV": 3.68, "spin_orbit_coupling_included": true, "bare_ionisation_energy_eV": 8.86, "bare_electron_affinity_eV": 4.17}, "film": {"formula": "Xe", "space_group": "Fm-3m", "lattice_lengths_A": [6.121, 6.121, 6.121], "face": "(111)", "cells_in_the_ending": 1, "outer_planes_before_relaxing": "Xe, Xe at 3.5 Å", "note": "The lattice lengths are the unstrained crystal's, and the bare levels the strained film's.", "hse06_gap_eV": 6.97, "r2scan_rvv10_gap_without_spin_orbit_coupling_eV": 6.83, "spin_orbit_coupling_included": true, "bare_ionisation_energy_eV": 7.94, "bare_electron_affinity_eV": 0.97}, "fit": "7 cells of Xe(111) on 4 of Ta₂O₅(100), with [12-3] along [001], in 106.6 Å² and 210 atoms; the film is strained by −2.4% and −3.8% in the plane and +1.8% along its normal", "values": {"valence_offset_eV": 0.84, "conduction_offset_eV": 3.12, "work_of_separation_J_per_m2": 0.2, "shortest_distance_across_A": 3.42, "interface_dipole_eV": -0.08, "alignment": "staggered (type II), with the lower conduction edge in Ta₂O₅ and the higher valence edge in Xe"}, "standard_errors": {}, "definitions": {"valence_offset_eV": "The film's valence edge less the substrate's.", "conduction_offset_eV": "The film's conduction edge less the substrate's.", "work_of_separation_J_per_m2": "The energy to part the interface into two relaxed slabs, with the film still strained.", "shortest_distance_across_A": "The shortest distance between an atom of the substrate and one of the film.", "interface_dipole_eV": "How far joining raises the film's levels against the substrate's, from where a common vacuum level puts them."}, "search": ["the learned potential PET-MAD, with D3's dispersion, relaxed 32 placings, and has a work of separation of 0.16 J/m² for this one", "Ta₂O₅ ends, before relaxing and in one cell of its face, in O₂, Ta₂ at 0.8 Å, O₂ at 1.2 Å, O₂ at 2.5 Å"], "other_endings": [], "bonding": "shortest distance across 3.42 Å (Xe–O, the film's atom first); contacts within 1.17 times their covalent radii and 0.7 Å of both atoms' shortest: none", "structure": {"cell_A": [[0.0, 11.022, 0.0], [-9.676, -5.511, 0.0], [0.0, 0.0, 53.76]], "symbols": "O O Ta Ta O O O O O O Ta Ta O O O O Ta Ta O O O O O O Ta Ta O O O O Ta Ta O O O O O O Ta Ta O O O O Ta Ta O O O O O O Ta Ta O O O O Ta Ta O O O O O O Ta Ta O O O O Ta Ta O O O O O O Ta Ta O O O O Ta Ta O O O O O O Ta Ta O O O O Ta Ta O O O O O O Ta Ta O O O O Ta Ta O O O O O O Ta Ta O O O O Ta Ta O O O O O O Ta Ta O O O O Ta Ta O O O O O O Ta Ta O O O O Ta Ta O O O O O O Ta Ta O O Xe Xe Xe Xe Xe Xe Xe Xe Xe Xe Xe Xe Xe Xe Xe Xe Xe Xe Xe Xe Xe Xe Xe Xe Xe Xe Xe Xe Xe Xe Xe Xe Xe Xe Xe Xe Xe Xe Xe Xe Xe Xe", "substrate_atoms": 168, "positions_from_the_learned_potential_A": [[-4.7, 5.14, 7.39], [-0.15, 2.39, 7.39], [-3.76, 3.65, 8.2], [-1.08, 0.89, 8.2], [-2.57, 2.12, 8.2], [-2.28, 4.88, 8.2], [-0.5, 0.99, 9.99], [-4.35, 3.74, 9.99], [-2.14, 2.86, 11.33], [-2.7, 0.11, 11.33], [-1.19, 1.34, 11.72], [-3.64, 4.09, 11.73], [-0.35, 5.05, 12.54], [-4.49, 2.29, 12.54], [-2.07, 1.22, 13.64], [-2.77, 3.98, 13.64], [-1.23, 4.94, 14.46], [-3.61, 2.19, 14.46], [-0.27, 3.41, 14.85], [-4.56, 0.66, 14.85], [-2.88, 2.55, 16.19], [-1.96, 5.3, 16.19], [-4.56, 4.44, 17.54], [-0.27, 1.68, 17.54], [-3.61, 2.91, 17.92], [-1.23, 0.15, 17.92], [-2.77, 1.12, 18.74], [-2.07, 3.88, 18.74], [-4.49, 2.8, 19.85], [-0.35, 0.05, 19.85], [-3.64, 1.0, 20.66], [-1.2, 3.75, 20.65], [-2.7, 4.98, 21.06], [-2.14, 2.23, 21.05], [-0.49, 4.11, 22.39], [-4.35, 1.36, 22.39], [-2.28, 0.21, 24.16], [-2.56, 2.97, 24.19], [-1.08, 4.2, 24.18], [-3.76, 1.44, 24.18], [-0.14, 2.7, 24.99], [-4.69, 5.46, 24.98], [-4.7, -0.37, 7.39], [-0.15, 7.9, 7.39], [-3.76, -1.86, 8.2], [-1.08, 6.4, 8.2], [-2.57, 7.63, 8.2], [-2.28, -0.63, 8.2], [-0.5, 6.5, 9.99], [-4.35, -1.77, 9.99], [-2.14, 8.37, 11.33], [-2.7, 5.62, 11.33], [-1.19, 6.85, 11.72], [-3.64, -1.42, 11.73], [-0.35, 10.56, 12.54], [-4.49, 7.8, 12.54], [-2.07, 6.73, 13.64], [-2.77, -1.53, 13.64], [-1.23, -0.57, 14.46], [-3.61, 7.7, 14.46], [-0.27, 8.93, 14.85], [-4.56, 6.17, 14.85], [-2.88, 8.06, 16.19], [-1.96, -0.21, 16.19], [-4.56, -1.07, 17.54], [-0.27, 7.19, 17.54], [-3.61, 8.42, 17.92], [-1.23, 5.66, 17.92], [-2.77, 6.63, 18.74], [-2.07, 9.39, 18.74], [-4.49, 8.31, 19.85], [-0.35, 5.56, 19.85], [-3.64, 6.51, 20.66], [-1.2, 9.26, 20.65], [-2.7, -0.53, 21.05], [-2.14, 7.74, 21.05], [-0.49, 9.62, 22.39], [-4.35, 6.88, 22.39], [-2.28, 5.72, 24.15], [-2.55, 8.48, 24.18], [-1.07, 9.71, 24.18], [-3.76, 6.96, 24.18], [-0.13, 8.21, 25.01], [-4.68, -0.06, 25.0], [-9.54, -0.37, 7.39], [-4.99, 7.9, 7.39], [-8.6, -1.86, 8.2], [-5.92, 6.4, 8.2], [-7.41, -3.39, 8.2], [-7.12, -0.63, 8.2], [-5.33, 6.5, 9.99], [-9.18, -1.77, 9.99], [-6.98, -2.65, 11.33], [-7.54, 5.62, 11.33], [-6.03, 6.85, 11.72], [-8.48, -1.42, 11.73], [-5.19, -0.46, 12.54], [-9.33, -3.22, 12.54], [-6.91, 6.73, 13.64], [-7.6, -1.53, 13.64], [-6.07, -0.57, 14.46], [-8.44, -3.32, 14.46], [-5.11, -2.1, 14.85], [-9.4, -4.85, 14.85], [-7.72, -2.96, 16.19], [-6.8, -0.21, 16.19], [-9.4, -1.07, 17.54], [-5.11, 7.19, 17.54], [-8.44, -2.6, 17.92], [-6.07, 5.66, 17.92], [-7.6, 6.63, 18.74], [-6.91, -1.64, 18.74], [-9.33, -2.71, 19.85], [-5.18, 5.56, 19.85], [-8.48, -4.51, 20.66], [-6.03, -1.76, 20.66], [-7.54, -0.53, 21.05], [-6.98, -3.28, 21.05], [-5.34, -1.39, 22.4], [-9.19, -4.16, 22.39], [-7.12, 5.71, 24.17], [-7.39, -2.55, 24.17], [-5.91, -1.31, 24.19], [-8.6, -4.07, 24.18], [-4.97, -2.81, 25.01], [-9.54, -0.05, 24.99], [-9.54, 5.14, 7.39], [-4.99, 2.39, 7.39], [-8.6, 3.65, 8.2], [-5.92, 0.89, 8.2], [-7.41, 2.12, 8.2], [-7.12, 4.88, 8.2], [-5.33, 0.99, 9.99], [-9.18, 3.74, 9.99], [-6.98, 2.86, 11.33], [-7.54, 0.11, 11.33], [-6.03, 1.34, 11.72], [-8.48, 4.09, 11.73], [-5.19, 5.05, 12.54], [-9.33, 2.29, 12.54], [-6.91, 1.22, 13.64], [-7.6, 3.98, 13.64], [-6.07, 4.94, 14.46], [-8.44, 2.19, 14.46], [-5.11, 3.41, 14.85], [-9.4, 0.66, 14.85], [-7.72, 2.55, 16.19], [-6.8, 5.3, 16.19], [-9.4, 4.44, 17.54], [-5.11, 1.68, 17.54], [-8.44, 2.91, 17.92], [-6.07, 0.15, 17.92], [-7.6, 1.12, 18.74], [-6.91, 3.88, 18.74], [-9.33, 2.8, 19.85], [-5.18, 0.05, 19.85], [-8.48, 1.0, 20.66], [-6.03, 3.75, 20.65], [-7.54, 4.98, 21.05], [-6.98, 2.23, 21.05], [-5.33, 4.11, 22.39], [-9.18, 1.35, 22.4], [-7.12, 0.21, 24.21], [-7.39, 2.96, 24.16], [-5.91, 4.2, 24.18], [-8.6, 1.45, 24.19], [-4.98, 2.7, 25.0], [-9.54, 5.46, 25.0], [-3.67, 0.23, 46.37], [-1.37, -0.56, 42.74], [-8.74, 4.18, 39.11], [-3.68, 0.24, 35.51], [-1.38, -0.5, 31.78], [-3.24, 8.99, 28.1], [-6.44, 3.38, 46.37], [-4.14, 2.59, 42.74], [-1.83, 1.82, 39.11], [-6.44, 3.39, 35.51], [-4.13, 2.63, 31.87], [-6.0, 1.09, 28.17], [-2.29, 4.16, 46.37], [-9.66, -2.14, 42.74], [-7.36, -2.91, 39.11], [-2.29, 4.18, 35.51], [-0.0, 3.43, 31.86], [-1.81, 1.86, 28.03], [-9.2, -4.5, 46.37], [-6.9, 5.73, 42.74], [-4.6, 4.96, 39.11], [-9.2, -4.48, 35.51], [-6.92, 5.8, 31.89], [-8.68, 4.23, 28.15], [-5.06, 7.31, 46.37], [-2.75, 6.52, 42.74], [-0.45, 5.75, 39.11], [-5.06, 7.33, 35.51], [-2.76, 6.6, 31.91], [-4.57, 5.0, 28.4], [-0.91, 8.1, 46.37], [-8.28, 1.8, 42.74], [-5.98, 1.03, 39.11], [-0.91, 8.11, 35.51], [-8.28, 1.87, 31.89], [-0.48, 5.86, 28.34], [-7.82, -0.56, 46.37], [-5.52, -1.35, 42.74], [-3.21, 8.9, 39.11], [-7.82, -0.55, 35.51], [-5.53, -1.29, 31.81], [-7.38, -2.83, 28.15]], "relaxed_positions_A": [[-4.7, 5.14, 7.39], [-0.15, 2.39, 7.39], [-3.76, 3.65, 8.2], [-1.08, 0.89, 8.2], [-2.57, 2.12, 8.2], [-2.28, 4.88, 8.2], [-0.5, 0.99, 9.99], [-4.35, 3.74, 9.99], [-2.14, 2.86, 11.33], [-2.7, 0.11, 11.33], [-1.19, 1.34, 11.72], [-3.64, 4.09, 11.73], [-0.35, 5.05, 12.54], [-4.49, 2.29, 12.54], [-2.07, 1.22, 13.64], [-2.77, 3.98, 13.64], [-1.23, 4.94, 14.46], [-3.61, 2.19, 14.46], [-0.27, 3.41, 14.85], [-4.56, 0.66, 14.85], [-2.88, 2.55, 16.19], [-1.96, 5.3, 16.19], [-4.56, 4.44, 17.54], [-0.27, 1.68, 17.54], [-3.61, 2.91, 17.92], [-1.23, 0.15, 17.92], [-2.77, 1.12, 18.74], [-2.07, 3.88, 18.74], [-4.49, 2.81, 19.85], [-0.35, 0.05, 19.85], [-3.65, 1.02, 20.67], [-1.19, 3.77, 20.66], [-2.7, 5.0, 21.05], [-2.14, 2.24, 21.05], [-0.48, 4.12, 22.39], [-4.34, 1.36, 22.41], [-2.27, 0.22, 24.14], [-2.55, 2.98, 24.14], [-1.07, 4.22, 24.18], [-3.75, 1.46, 24.2], [-0.14, 2.71, 24.99], [-4.67, 5.46, 24.98], [-4.7, -0.37, 7.39], [-0.15, 7.9, 7.39], [-3.76, -1.86, 8.2], [-1.08, 6.4, 8.2], [-2.57, 7.63, 8.2], [-2.28, -0.63, 8.2], [-0.5, 6.5, 9.99], [-4.35, -1.77, 9.99], [-2.14, 8.37, 11.33], [-2.7, 5.62, 11.33], [-1.19, 6.85, 11.72], [-3.64, -1.42, 11.73], [-0.35, 10.56, 12.54], [-4.49, 7.8, 12.54], [-2.07, 6.73, 13.64], [-2.77, -1.53, 13.64], [-1.23, -0.57, 14.46], [-3.61, 7.7, 14.46], [-0.27, 8.93, 14.85], [-4.56, 6.17, 14.85], [-2.88, 8.06, 16.19], [-1.96, -0.21, 16.19], [-4.56, -1.07, 17.54], [-0.27, 7.19, 17.54], [-3.61, 8.42, 17.92], [-1.23, 5.66, 17.92], [-2.77, 6.63, 18.74], [-2.07, 9.39, 18.74], [-4.49, 8.32, 19.85], [-0.35, 5.57, 19.85], [-3.64, 6.53, 20.66], [-1.19, 9.28, 20.66], [-2.69, -0.51, 21.05], [-2.14, 7.75, 21.05], [-0.48, 9.62, 22.4], [-4.35, 6.87, 22.39], [-2.26, 5.74, 24.16], [-2.56, 8.49, 24.14], [-1.07, 9.73, 24.19], [-3.75, 6.98, 24.18], [-0.15, 8.21, 24.99], [-4.67, -0.06, 24.99], [-9.54, -0.37, 7.39], [-4.99, 7.9, 7.39], [-8.6, -1.86, 8.2], [-5.92, 6.4, 8.2], [-7.41, -3.39, 8.2], [-7.12, -0.63, 8.2], [-5.33, 6.5, 9.99], [-9.18, -1.77, 9.99], [-6.98, -2.65, 11.33], [-7.54, 5.62, 11.33], [-6.03, 6.85, 11.72], [-8.48, -1.42, 11.73], [-5.19, -0.46, 12.54], [-9.33, -3.22, 12.54], [-6.91, 6.73, 13.64], [-7.6, -1.53, 13.64], [-6.07, -0.57, 14.46], [-8.44, -3.32, 14.46], [-5.11, -2.1, 14.85], [-9.4, -4.85, 14.85], [-7.72, -2.96, 16.19], [-6.8, -0.21, 16.19], [-9.4, -1.07, 17.54], [-5.11, 7.19, 17.54], [-8.44, -2.6, 17.92], [-6.07, 5.66, 17.92], [-7.6, 6.63, 18.74], [-6.91, -1.64, 18.74], [-9.33, -2.7, 19.85], [-5.19, 5.56, 19.85], [-8.48, -4.49, 20.66], [-6.03, -1.74, 20.66], [-7.53, -0.51, 21.05], [-6.98, -3.27, 21.05], [-5.31, -1.39, 22.39], [-9.18, -4.16, 22.4], [-7.11, 5.73, 24.18], [-7.4, -2.53, 24.1], [-5.91, -1.29, 24.17], [-8.59, -4.05, 24.19], [-5.0, -2.82, 24.98], [-9.5, -0.06, 24.98], [-9.54, 5.14, 7.39], [-4.99, 2.39, 7.39], [-8.6, 3.65, 8.2], [-5.92, 0.89, 8.2], [-7.41, 2.12, 8.2], [-7.12, 4.88, 8.2], [-5.33, 0.99, 9.99], [-9.18, 3.74, 9.99], [-6.98, 2.86, 11.33], [-7.54, 0.11, 11.33], [-6.03, 1.34, 11.72], [-8.48, 4.09, 11.73], [-5.19, 5.05, 12.54], [-9.33, 2.29, 12.54], [-6.91, 1.22, 13.64], [-7.6, 3.98, 13.64], [-6.07, 4.94, 14.46], [-8.44, 2.19, 14.46], [-5.11, 3.41, 14.85], [-9.4, 0.66, 14.85], [-7.72, 2.55, 16.19], [-6.8, 5.3, 16.19], [-9.4, 4.44, 17.54], [-5.11, 1.68, 17.54], [-8.44, 2.91, 17.92], [-6.07, 0.15, 17.92], [-7.6, 1.12, 18.74], [-6.91, 3.88, 18.74], [-9.33, 2.81, 19.85], [-5.19, 0.06, 19.85], [-8.48, 1.02, 20.66], [-6.03, 3.77, 20.66], [-7.53, 5.0, 21.05], [-6.98, 2.24, 21.05], [-5.33, 4.11, 22.4], [-9.18, 1.37, 22.4], [-7.1, 0.23, 24.14], [-7.4, 2.98, 24.16], [-5.91, 4.21, 24.2], [-8.59, 1.46, 24.19], [-4.98, 2.71, 25.0], [-9.53, 5.46, 24.99], [-3.65, 0.22, 46.17], [-1.34, -0.57, 42.53], [-8.72, 4.17, 38.91], [-3.65, 0.23, 35.31], [-1.4, -0.55, 31.66], [-3.13, 8.9, 27.88], [-6.41, 3.37, 46.17], [-4.11, 2.57, 42.53], [-1.81, 1.8, 38.91], [-6.41, 3.38, 35.31], [-4.1, 2.61, 31.77], [-6.08, 1.01, 28.06], [-2.26, 4.15, 46.17], [-9.64, -2.15, 42.53], [-7.33, -2.92, 38.91], [-2.27, 4.17, 35.31], [0.04, 3.37, 31.69], [-1.97, 1.78, 27.78], [-9.18, -4.51, 46.17], [-6.87, 5.72, 42.53], [-4.57, 4.95, 38.91], [-9.18, -4.49, 35.31], [-6.93, 5.76, 31.77], [-8.67, 4.18, 28.12], [-5.03, 7.3, 46.17], [-2.73, 6.51, 42.53], [-0.42, 5.74, 38.91], [-5.03, 7.32, 35.31], [-2.74, 6.55, 31.82], [-4.59, 4.96, 28.36], [-0.88, 8.09, 46.17], [-8.25, 1.79, 42.53], [-5.95, 1.02, 38.91], [-0.88, 8.1, 35.31], [-8.26, 1.84, 31.77], [-0.5, 5.76, 28.31], [-7.79, -0.57, 46.17], [-5.49, -1.36, 42.53], [-3.19, 8.89, 38.91], [-7.8, -0.56, 35.31], [-5.52, -1.34, 31.64], [-7.38, -2.94, 27.77]], "largest_force_eV_per_A": 0.029}, "run_times": ["structure search with the learned potential PET-MAD and D3 (210 atoms): 557 s on 16 vCPUs (Intel Xeon).", "r²SCAN+rVV10 potentials and edges of a bulk crystal in our DFT code, 2 runs (1 to 14 atoms): 4 to 9 s each on 16 vCPUs (AMD EPYC, Intel Xeon).", "HSE06 band edges of a bulk crystal in our DFT code, 2 runs (1 to 14 atoms): 6 to 10 s each on 16 vCPUs (AMD EPYC).", "r²SCAN+rVV10 relaxation of a slab in our DFT code, 3 runs (42 to 210 atoms): 42 to 494 s each on 16 vCPUs (AMD EPYC).", "r²SCAN+rVV10 single point of a slab in our DFT code, 3 runs (42 to 210 atoms): 35 to 220 s each on 16 vCPUs (AMD EPYC, Intel Xeon)."]}